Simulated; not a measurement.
{"formula": "FrCuAlF6", "space_group": "Imma", "property": "Bader charges", "method": {"name": "r²SCAN, with Bader's analysis of the density", "program": "our DFT code", "known_error": "In our tests on over 100 crystals, our DFT code's and VASP's mean charges of an element differed by 0.01 e in the median, and by about 0.3 e at most, in perchlorates, where our DFT code's match a calculation with all the electrons."}, "notes": ["Sites are numbered by element in the order of the structure's list, and are given only where an element's atoms differ by 0.05 e or more.", "A Bader charge is not an oxidation state: in a salt it's usually smaller, and in an alloy it also counts how the atoms share the space.", "Our own script averages the atoms' charges, and gives any maximum of the density on a bond between two like atoms of a non-metal or metalloid to those atoms.", "The values leave out spin–orbit coupling.", "The remaining notes are on the crystal's structure and ground state.", "Nearly all the compounds of Fr from which the hull is built are copies of like elements' compounds, so a missing competing phase is likelier than usual.", "r²SCAN can choose the wrong magnetic order, or give one to a crystal that really has none."], "caution": "The crystal's structure or ground state is in some doubt; see the notes after the results.", "values": {"mean_charges_e": {"Fr": 0.96, "Cu": 1.46, "Al": 2.64, "F": -0.84}, "charges_of_unlike_sites_e": {"F1": -0.72, "F2": -0.9, "F3": -0.86}, "mean_basin_volumes_Å3": {"Fr": 38.2, "Cu": 8.7, "Al": 3.0, "F": 13.5}}, "structure": {"cell": {"a": 7.081, "b": 7.161, "c": 10.328}, "sites": [["Fr", "4e", 0, 0.25, 0.6293], ["Cu", "4c", 0.25, 0.25, 0.25], ["Al", "4a", 0, 0, 0], ["F", "4e", 0, 0.25, 0.3169], ["F", "4e", 0, 0.25, 0.9548], ["F", "16j", 0.1797, 0.041, 0.1187]], "relaxed_in": "r²SCAN", "starting_structure": "a guess, made by putting other elements into another crystal's structure, with its cell estimated from like compounds, by learned potentials and a fit to DFT's volumes"}, "ground_state": {"method": "r²SCAN", "program": "our DFT code", "energy_above_hull_meV_per_atom": 0, "magnetic_order": "antiferromagnetic"}, "notes_on_the_results": {"notes": ["The remaining notes are on the crystal's structure and ground state.", "Without a U, the gap in r²SCAN of a compound with moments on an open d shell can be several times too narrow."]}, "run_times": {"this_property": ["Our DFT code, r²SCAN single point with Bader charges (18 atoms, 144 k-points, spin-polarised): 23 s on 16 vCPUs (AMD EPYC)."]}}